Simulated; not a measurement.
{"material": "P4/nmm PbBrF(001) on C2/m As₂Te₃(100)", "family": "junctions of semiconductors and insulators", "design": {"substrate": "As2Te3", "film": "PbBrF", "fit": 1}, "method": "One abrupt interface between two stoichiometric slabs in vacuum, at 0 K, with the film strained to the substrate. Indices are on the axes of each space group's standard setting. Each crystal was relaxed beforehand in r²SCAN+rVV10 in VASP. The learned potential PET-MAD ranked its faces and endings, and with D3 chose the arrangement, and but for magnetic metals and some other magnets set the film's thinning and inner displacements and each slab's far face, which DFT holds as they are. r²SCAN+rVV10 in our DFT code (PAW, 480 eV, dipole correction) relaxed up to 6 Å on each side of the interface, and the same atoms of each slab alone, for up to three pairs of endings. The values are those of the pair with the highest work of separation less the cost of its two cuts, which is the potential's less what the bare slabs gain in DFT. Band edges are those of the unstrained bulk crystals in HSE06, plus any spin–orbit shift, lined up by the atoms' potentials in each slab's middle, and followed to the interface along any field there. The spin–orbit shifts of As₂Te₃ and PbBrF are HSE06's own, on that build. They're how far the whole zone's edges move, against the mean potential, when the coupling is turned on.", "check_against_measurements": {"summary": "The valence offsets were compared with published measurements on 103 pairs, whatever face was measured, and the conduction offsets on 40, many of them derived from measured gaps. They were 0.91 and 0.93 eV off (root mean square). Half of the valence offsets were within 0.38 eV, but 19 missed by over 1 eV, and the worst by 3.9 eV. Sorted afterwards, those with a face that is said to be made neutral by a partly filled plane, or with a warning of a field, did no better than predicting no change, and those with a gap of over 6 eV were about 1.2 eV off. The work and the dipole are unchecked. About a fifth of the library was added after this comparison: most of its magnets, ordered alloys and semimetals, every crystal of over 24 atoms, and those with Pr, Nd or a noble gas.", "properties": {"valence offset": {"bar": "missed, with a mean error in a change of 0.92 eV, against a bar of 0.35 and 1.76 for predicting no change", "least_change_taken_as_resolved": "0.95 eV"}, "conduction offset": {"bar": "missed, with a mean error in a change of 0.70 eV, against a bar of 0.35 and 1.42 for predicting no change", "least_change_taken_as_resolved": "0.95 eV"}}}, "known_limit": "Our DFT code often warns that a k-mesh, which is shifted off Γ, lacks the crystal's symmetry. For 107 bulk crystals with that warning, the HSE06 gaps were within 0.1 eV of VASP's. Its effect on the slabs is untested.", "warnings": ["Nothing tests how far the two crystals would react in time, or whether this interface could be grown. Other faces, endings or oxygen contents can give very different values."], "caution": "Some of these results are doubtful; see the notes after them.", "substrate": {"formula": "As2Te3", "space_group": "C2/m", "lattice_lengths_A": [14.653, 4.022, 10.022], "face": "(100)", "cells_in_the_ending": 1, "outer_planes_before_relaxing": "Te, AsTe at 1.3 Å, AsTe at 2.6 Å", "on_the_relaxed_bare_face": "each element's outermost atom lies at a depth of 0.0 Å for Te and 1.2 Å for As", "hse06_gap_eV": 0.58, "r2scan_rvv10_gap_without_spin_orbit_coupling_eV": 0.57, "spin_orbit_coupling_included": true, "bare_ionisation_energy_eV": 4.82, "bare_electron_affinity_eV": 4.24}, "film": {"formula": "PbBrF", "space_group": "P4/nmm", "lattice_lengths_A": [4.174, 4.174, 7.55], "face": "(001)", "cells_in_the_ending": 1, "outer_planes_before_relaxing": "Br, Pb at 1.2 Å, F₂ at 2.6 Å", "on_the_relaxed_bare_face": "each element's outermost atom lies at a depth of 0.0 Å for Br, 1.4 Å for Pb and 2.9 Å for F", "note": "The lattice lengths are the unstrained crystal's, and the bare levels the strained film's.", "hse06_gap_eV": 3.18, "r2scan_rvv10_gap_without_spin_orbit_coupling_eV": 2.93, "spin_orbit_coupling_included": true, "bare_ionisation_energy_eV": 7.59, "bare_electron_affinity_eV": 4.41}, "fit": "5 cells of PbBrF(001) on 2 of As₂Te₃(100), with [100] along [010], in 80.6 Å² and 170 atoms; the film is strained by −3.7% and −4.0% in the plane and +6.5% along its normal", "values": {"valence_offset_eV": -2.74, "conduction_offset_eV": -0.14, "work_of_separation_J_per_m2": 0.2, "shortest_distance_across_A": 3.64, "interface_dipole_eV": 0.04, "alignment": "between types I and II, as the two conduction edges are nearly level"}, "standard_errors": {}, "definitions": {"valence_offset_eV": "The film's valence edge less the substrate's.", "conduction_offset_eV": "The film's conduction edge less the substrate's.", "work_of_separation_J_per_m2": "The energy to part the interface into two relaxed slabs, with the film still strained.", "shortest_distance_across_A": "The shortest distance between an atom of the substrate and one of the film.", "interface_dipole_eV": "How far joining raises the film's levels against the substrate's, from where a common vacuum level puts them."}, "search": ["the learned potential PET-MAD, with D3's dispersion, relaxed 32 placings, and has a work of separation of 0.20 J/m² for this one", "As₂Te₃ ends, before relaxing and in one cell of its face, in Te, AsTe at 1.3 Å, AsTe at 2.6 Å", "PbBrF ends, before relaxing and in one cell of its face, in Br, Pb at 1.2 Å, F₂ at 2.6 Å"], "other_endings": [], "bonding": "shortest distance across 3.64 Å (Br–Te, the film's atom first); contacts within 1.17 times their covalent radii and 0.7 Å of both atoms' shortest: none", "structure": {"cell_A": [[4.022, 0.0, 0.0], [0.0, 20.045, 0.0], [0.0, 0.0, 67.2]], "symbols": "Te As Te As Te Te As Te As Te Te As Te As Te Te As Te As Te Te As Te As Te Te As Te As Te Te As Te As Te Te As Te As Te Te As Te As Te Te As Te As Te Te As Te As Te Te As Te As Te Te As Te As Te Te As Te As Te Te As Te As Te Te As Te As Te Br Pb F F Pb Br Br Pb F F Pb Br Br Pb F F Pb Br Br Pb F F Pb Br Br Pb F F Pb Br Br Pb F F Pb Br Br Pb F F Pb Br Br Pb F F Pb Br Br Pb F F Pb Br Br Pb F F Pb Br Br Pb F F Pb Br Br Pb F F Pb Br Br Pb F F Pb Br Br Pb F F Pb Br Br Pb F F Pb Br", "substrate_atoms": 80, "positions_from_the_learned_potential_A": [[2.01, 5.13, 7.11], [4.02, 6.5, 8.31], [4.01, 1.83, 8.52], [2.0, 3.48, 9.65], [2.0, 8.78, 9.96], [4.02, 5.36, 10.67], [4.01, 0.61, 10.98], [2.0, 2.27, 12.1], [2.01, 7.55, 12.28], [0.0, 8.96, 13.49], [4.02, 4.61, 14.48], [2.01, 6.02, 15.68], [2.01, 1.3, 15.86], [4.02, 2.95, 16.97], [4.02, 8.18, 17.24], [2.01, 4.8, 18.03], [2.01, 0.01, 18.3], [4.02, 1.66, 19.4], [4.02, 6.96, 19.58], [2.01, 8.37, 20.79], [2.01, 4.02, 21.78], [0.0, 5.43, 22.99], [4.02, 0.71, 23.16], [2.01, 2.36, 24.27], [2.01, 7.59, 24.54], [4.02, 4.21, 25.33], [0.0, 9.44, 25.6], [2.01, 1.07, 26.71], [2.01, 6.37, 26.88], [0.0, 7.78, 28.09], [4.02, 3.43, 29.08], [2.01, 4.79, 30.32], [2.01, 0.08, 30.52], [0.0, 1.74, 31.67], [0.0, 7.06, 31.94], [2.02, 3.61, 32.67], [2.01, 8.97, 32.9], [0.0, 0.48, 34.09], [0.01, 6.02, 34.34], [2.02, 7.48, 35.42], [2.01, 15.15, 7.11], [4.02, 16.53, 8.31], [4.01, 11.85, 8.52], [2.0, 13.51, 9.65], [2.0, 18.8, 9.96], [4.02, 15.39, 10.67], [4.01, 10.63, 10.98], [2.0, 12.29, 12.1], [2.01, 17.58, 12.28], [0.0, 18.98, 13.49], [4.02, 14.64, 14.48], [2.01, 16.04, 15.68], [2.01, 11.32, 15.86], [4.02, 12.97, 16.97], [4.02, 18.2, 17.24], [2.01, 14.82, 18.03], [2.01, 10.03, 18.3], [4.02, 11.68, 19.4], [4.02, 16.98, 19.58], [2.01, 18.39, 20.79], [2.01, 14.05, 21.78], [0.0, 15.45, 22.99], [4.02, 10.73, 23.16], [2.01, 12.38, 24.27], [2.01, 17.61, 24.54], [4.02, 14.23, 25.33], [0.0, 19.46, 25.6], [2.01, 11.09, 26.71], [2.01, 16.39, 26.88], [0.0, 17.8, 28.09], [4.02, 13.45, 29.08], [2.01, 14.85, 30.28], [2.02, 10.15, 30.4], [0.01, 11.78, 31.55], [0.01, 17.01, 31.9], [2.02, 13.61, 32.59], [2.01, 18.86, 32.94], [0.0, 10.61, 34.03], [0.01, 15.77, 34.22], [2.02, 17.1, 35.44], [2.02, 16.15, 60.09], [0.01, 14.14, 58.7], [0.02, 16.15, 57.17], [2.02, 14.14, 57.17], [2.02, 16.15, 55.64], [0.01, 14.14, 54.32], [2.02, 16.15, 51.93], [0.01, 14.14, 50.62], [0.01, 16.15, 49.1], [2.02, 14.14, 49.1], [2.02, 16.15, 47.58], [0.01, 14.14, 46.28], [2.02, 16.15, 43.89], [0.01, 14.15, 42.57], [0.02, 16.13, 41.01], [2.02, 14.14, 41.01], [2.02, 16.14, 39.5], [0.02, 14.14, 38.05], [2.02, 12.14, 60.09], [0.01, 10.13, 58.7], [0.02, 12.14, 57.17], [2.02, 10.13, 57.17], [2.02, 12.14, 55.64], [0.01, 10.13, 54.32], [2.02, 12.14, 51.93], [0.01, 10.13, 50.62], [0.01, 12.14, 49.1], [2.02, 10.13, 49.1], [2.02, 12.14, 47.58], [0.01, 10.13, 46.28], [2.02, 12.14, 43.89], [0.01, 10.14, 42.58], [0.02, 12.14, 41.0], [2.02, 10.14, 41.03], [2.02, 12.14, 39.5], [0.01, 10.11, 38.08], [2.02, 8.13, 60.09], [0.01, 6.12, 58.7], [0.02, 8.13, 57.17], [2.02, 6.13, 57.17], [2.02, 8.13, 55.64], [0.01, 6.12, 54.32], [2.02, 8.13, 51.93], [0.01, 6.12, 50.62], [0.01, 8.13, 49.1], [2.02, 6.12, 49.1], [2.02, 8.13, 47.58], [0.01, 6.12, 46.28], [2.02, 8.13, 43.89], [0.01, 6.13, 42.6], [0.02, 8.14, 41.03], [2.03, 6.14, 41.07], [2.02, 8.12, 39.54], [0.02, 6.06, 38.24], [2.02, 4.12, 60.09], [0.01, 2.11, 58.7], [0.02, 4.12, 57.17], [2.02, 2.12, 57.17], [2.02, 4.12, 55.64], [0.01, 2.11, 54.32], [2.02, 4.12, 51.93], [0.01, 2.12, 50.62], [0.01, 4.12, 49.1], [2.02, 2.11, 49.1], [2.02, 4.12, 47.58], [0.01, 2.11, 46.28], [2.02, 4.12, 43.89], [0.01, 2.12, 42.65], [0.02, 4.11, 41.09], [2.03, 2.12, 41.09], [2.02, 4.09, 39.58], [0.02, 2.13, 38.11], [2.02, 0.11, 60.09], [0.01, 18.15, 58.7], [0.02, 0.11, 57.17], [2.02, 18.15, 57.17], [2.02, 0.11, 55.64], [0.01, 18.15, 54.32], [2.02, 0.11, 51.93], [0.01, 18.15, 50.62], [0.01, 0.11, 49.1], [2.02, 18.15, 49.1], [2.02, 0.11, 47.58], [0.01, 18.15, 46.28], [2.02, 0.11, 43.89], [0.01, 18.15, 42.58], [0.01, 0.13, 41.08], [2.03, 18.14, 41.04], [2.02, 0.15, 39.58], [0.01, 18.24, 38.22]], "relaxed_positions_A": [[2.01, 5.13, 7.11], [4.02, 6.5, 8.31], [4.01, 1.83, 8.52], [2.0, 3.48, 9.65], [2.0, 8.78, 9.96], [4.02, 5.36, 10.67], [4.01, 0.61, 10.98], [2.0, 2.27, 12.1], [2.01, 7.55, 12.28], [0.0, 8.96, 13.49], [4.02, 4.61, 14.48], [2.01, 6.02, 15.68], [2.01, 1.3, 15.86], [4.02, 2.95, 16.97], [4.02, 8.18, 17.24], [2.01, 4.8, 18.03], [2.01, 0.01, 18.3], [4.02, 1.66, 19.4], [4.02, 6.96, 19.58], [2.01, 8.37, 20.79], [2.01, 4.02, 21.78], [0.0, 5.43, 22.99], [4.02, 0.71, 23.16], [2.01, 2.36, 24.27], [2.01, 7.59, 24.54], [4.02, 4.21, 25.33], [0.0, 9.44, 25.6], [2.01, 1.07, 26.71], [2.01, 6.37, 26.88], [0.0, 7.78, 28.09], [4.02, 3.43, 29.08], [2.01, 4.81, 30.32], [2.01, 0.1, 30.53], [0.0, 1.77, 31.65], [0.0, 7.07, 31.9], [2.01, 3.61, 32.67], [2.01, 8.96, 32.87], [0.0, 0.49, 34.06], [0.01, 6.02, 34.29], [2.02, 7.49, 35.38], [2.01, 15.15, 7.11], [4.02, 16.53, 8.31], [4.01, 11.85, 8.52], [2.0, 13.51, 9.65], [2.0, 18.8, 9.96], [4.02, 15.39, 10.67], [4.01, 10.63, 10.98], [2.0, 12.29, 12.1], [2.01, 17.58, 12.28], [0.0, 18.98, 13.49], [4.02, 14.64, 14.48], [2.01, 16.04, 15.68], [2.01, 11.32, 15.86], [4.02, 12.97, 16.97], [4.02, 18.2, 17.24], [2.01, 14.82, 18.03], [2.01, 10.03, 18.3], [4.02, 11.68, 19.4], [4.02, 16.98, 19.58], [2.01, 18.39, 20.79], [2.01, 14.05, 21.78], [0.0, 15.45, 22.99], [4.02, 10.73, 23.16], [2.01, 12.38, 24.27], [2.01, 17.61, 24.54], [4.02, 14.23, 25.33], [0.0, 19.46, 25.6], [2.01, 11.09, 26.71], [2.01, 16.39, 26.88], [0.0, 17.8, 28.09], [4.02, 13.45, 29.08], [2.01, 14.86, 30.29], [2.01, 10.18, 30.4], [0.0, 11.81, 31.54], [0.0, 17.03, 31.87], [2.01, 13.61, 32.61], [2.01, 18.87, 32.93], [0.0, 10.59, 34.01], [0.01, 15.77, 34.18], [2.02, 17.1, 35.42], [2.02, 16.15, 60.06], [0.01, 14.14, 58.67], [0.02, 16.14, 57.14], [2.02, 14.14, 57.14], [2.02, 16.15, 55.61], [0.01, 14.14, 54.29], [2.02, 16.15, 51.9], [0.01, 14.14, 50.6], [0.01, 16.15, 49.08], [2.02, 14.14, 49.08], [2.02, 16.14, 47.55], [0.01, 14.14, 46.25], [2.02, 16.15, 43.86], [0.01, 14.15, 42.51], [0.02, 16.13, 40.98], [2.02, 14.14, 40.98], [2.02, 16.14, 39.45], [0.01, 14.13, 38.07], [2.02, 12.14, 60.06], [0.01, 10.13, 58.67], [0.02, 12.14, 57.14], [2.02, 10.13, 57.14], [2.02, 12.14, 55.61], [0.01, 10.13, 54.29], [2.02, 12.14, 51.9], [0.01, 10.13, 50.6], [0.01, 12.14, 49.08], [2.02, 10.13, 49.08], [2.02, 12.14, 47.55], [0.01, 10.13, 46.25], [2.02, 12.14, 43.86], [0.01, 10.14, 42.53], [0.01, 12.14, 40.99], [2.02, 10.13, 41.01], [2.02, 12.13, 39.48], [0.01, 10.11, 38.1], [2.02, 8.13, 60.06], [0.01, 6.12, 58.67], [0.02, 8.13, 57.14], [2.02, 6.12, 57.14], [2.02, 8.13, 55.61], [0.01, 6.12, 54.29], [2.02, 8.13, 51.9], [0.01, 6.12, 50.6], [0.01, 8.13, 49.08], [2.02, 6.12, 49.08], [2.02, 8.13, 47.55], [0.01, 6.12, 46.25], [2.02, 8.13, 43.86], [0.01, 6.13, 42.55], [0.01, 8.14, 41.01], [2.03, 6.13, 41.05], [2.02, 8.12, 39.51], [0.01, 6.04, 38.25], [2.02, 4.12, 60.06], [0.01, 2.11, 58.67], [0.02, 4.12, 57.14], [2.02, 2.12, 57.14], [2.02, 4.12, 55.61], [0.01, 2.11, 54.29], [2.02, 4.12, 51.9], [0.01, 2.11, 50.6], [0.01, 4.12, 49.08], [2.02, 2.11, 49.08], [2.02, 4.12, 47.55], [0.01, 2.11, 46.25], [2.02, 4.12, 43.86], [0.01, 2.11, 42.61], [0.01, 4.1, 41.07], [2.02, 2.11, 41.09], [2.02, 4.09, 39.57], [0.01, 2.13, 38.12], [2.02, 0.11, 60.06], [0.01, 18.15, 58.67], [0.02, 0.11, 57.14], [2.02, 18.15, 57.14], [2.02, 0.11, 55.61], [0.01, 18.15, 54.29], [2.02, 0.11, 51.9], [0.01, 18.15, 50.6], [0.01, 0.11, 49.08], [2.02, 18.15, 49.08], [2.02, 0.11, 47.55], [0.01, 18.15, 46.25], [2.02, 0.11, 43.86], [0.01, 18.14, 42.52], [0.01, 0.13, 41.06], [2.02, 18.14, 41.02], [2.02, 0.16, 39.56], [0.01, 18.24, 38.23]], "largest_force_eV_per_A": 0.044}, "notes_on_the_results": {"warnings": ["In the slab of PbBrF, the elements' potentials have shifted from the bulk's by amounts that differ by 0.25 eV, and their mean places its edges.", "The comparison with measurements had no search of the whole zone, and took every spin–orbit shift from r²SCAN, so it doesn't test how the edges of As₂Te₃ and PbBrF are found here."]}, "run_times": ["structure search with the learned potential PET-MAD and D3 (170 atoms): 341 s on 16 vCPUs (AMD EPYC).", "r²SCAN+rVV10 potentials and edges of a bulk crystal in our DFT code, 2 runs (6 to 10 atoms): 6 s each on 16 vCPUs (AMD EPYC).", "HSE06 band edges of a bulk crystal in our DFT code, 2 runs (6 to 10 atoms): 7 to 19 s each on 16 vCPUs (AMD EPYC).", "r²SCAN+rVV10 relaxation of a slab in our DFT code, 3 runs (80 to 170 atoms): 145 to 1,325 s each on 16 vCPUs (AMD EPYC, Intel Xeon).", "r²SCAN+rVV10 single point of a slab in our DFT code, 3 runs (80 to 170 atoms): 63 to 367 s each on 16 vCPUs (AMD EPYC).", "HSE06 band edges of As₂Te₃, at listed points and over the zone, in our DFT code (10 atoms): 22 s on 16 vCPUs (AMD EPYC).", "HSE06 band edges of As₂Te₃ over the zone, without and with spin–orbit coupling, each started from r²SCAN, in our DFT code (10 atoms): 510 s on 16 vCPUs (Intel Xeon).", "HSE06 band edges of PbBrF, at listed points and over the zone, in our DFT code (6 atoms): 11 s on 16 vCPUs (AMD EPYC).", "HSE06 band edges of PbBrF over the zone, without and with spin–orbit coupling, each started from r²SCAN, in our DFT code (6 atoms): 114 s on 16 vCPUs (Intel Xeon)."]}